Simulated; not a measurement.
{"subject": "Segregation of P to the Σ3 (112)[1-10] symmetric tilt boundary of Mo (bcc)", "series": ["Guests at the Σ3 (112)[1-10] symmetric tilt boundary of Mo (bcc), in which the guest changes", "P at the grain boundaries of Mo (bcc), in which the boundary changes", "P at the Σ3 (112)[1-10] symmetric tilt boundary of bcc metals, in which the host changes"], "method": "Plane-wave PAW r²SCAN, at a cutoff of 450 eV, with no spin–orbit coupling, zero-point energy or entropy. The periodic cell has 120 sites and one guest for every 0.73 nm² of the boundary, 8.9 Å from its images. Its size is fixed, and its second boundary, whose atoms are held, is 12.9 Å away. The learned potential PET-MAD proposed forms at the boundary from 42 starts. r²SCAN relaxed 4 of those forms, mostly the likeliest to be lowest. The perfect crystal, in a cell of 128 sites, was searched likewise. The starts had the guest both on sites and in holes, and an atom that it replaces goes to the perfect crystal. A guest beside a vacancy wasn't tried, and a large one may lie lower there. Relaxations ran to 0.015 eV/Å, looser than the program's default, on 6 k-points with a Gaussian smearing of 0.25 eV. Each energy is a single point on 30 k-points, at a smearing of 0.15 eV, with a search for lower electronic states, extrapolated to no smearing. In those the program solves a few k-points and interpolates to the rest, which isn't its default, and the search's trials take a coarser mesh. The other cells' meshes are about as dense. The other methods are such single points on r²SCAN's lowest structures, scaled to their own volume of Mo: PBEsol (300 eV, lengths × 0.9932) and RPBE (300 eV, lengths × 1.008). Neighbours are an element's atoms up to 1.25 times as far as its nearest. A segregation energy is a form's energy less that of the guest's lowest form in the perfect crystal, so a negative one means that the boundary binds it. Whether the guest would dissolve or precipitate isn't tested.", "known_errors": "In our tests on 14 cases in metals, twice the area moved the lowest segregation energy by 0.04 eV on average (6% of the mean size, and at most 0.20 eV), and the change in the work of separation by 0.05 eV on average (5% of the mean size, and at most 0.39 eV). Harder searches on other potentials found a form over 0.05 eV lower, in the bulk or at the boundary, in none of 40 random cases, and on the faces in 1 of 40.", "lab_check": "This sort missed its lab check, of segregation energies in metals. Differences between guests' enthalpies in one metal were off by 0.43 eV, or 139% of their measured size. The median of three of our higher-energy boundaries stood for a polycrystal. Ours is the lowest site's energy at 0 K, while a measurement is made hot, and averages over many sites.", "clean_boundary": {"method": "r²SCAN", "crystal": "bcc", "sigma": 3, "disorientation_deg": 60.0, "energy_J_m2": 0.627, "excess_volume_A": 0.07, "work_of_separation_J_m2": 5.64, "roomiest_hole_radius_A": 1.95, "roomiest_hole_radius_in_the_bulk_A": 1.76, "repeat_in_coincidence_cells": 1, "found_by": "A search of 3,682 trials on interatomic potentials, ranked by the learned PET-MAD, varied the grains' slide, the boundary's number of atoms and its repeat, at the crystal's composition. r²SCAN relaxed the lowest candidates, and this is the lowest of those that ended soundly, or the simplest that ties with it."}, "in_the_perfect_crystal": [{"form": "in place of Mo", "r²SCAN": {"site_without_the_guest": {"neighbours": "14 Mo at a mean 2.91 Å", "Voronoi_volume_A3": 15.6}, "guest_to_neighbours_A": {"Mo": [2.72, 2.72, 2.72, 2.72, 2.72, 2.72, 2.72, 2.72, 3.14, 3.14, 3.14, 3.14, 3.14, 3.14]}, "guest_Voronoi_volume_A3": 15.5, "largest_move_of_the_host_A": 0.01, "guest_Bader_charge_e": -1.04}}], "at_the_boundary": [{"form": "in place of Mo, 1.4 Å from the plane", "such_places_per_nm2": 16.45, "r²SCAN": {"site_without_the_guest": {"neighbours": "13 Mo at a mean 2.89 Å", "Voronoi_volume_A3": 15.9}, "guest_to_neighbours_A": {"Mo": [2.58, 2.64, 2.64, 2.68, 2.68, 2.72, 2.8, 2.81, 3.01, 3.08, 3.09]}, "guest_Voronoi_volume_A3": 15.3, "largest_move_of_the_host_A": 0.15, "guest_Bader_charge_e": -1.05, "segregation_energy_eV": -0.47}}, {"form": "in place of Mo, on the plane (the roomiest site)", "such_places_per_nm2": 8.22, "r²SCAN": {"site_without_the_guest": {"neighbours": "14 Mo at a mean 2.94 Å", "Voronoi_volume_A3": 16.2}, "guest_to_neighbours_A": {"Mo": [2.68, 2.69, 2.69, 2.69, 2.74, 2.74, 2.75, 2.75, 3.16, 3.16, 3.17, 3.17, 3.21, 3.22]}, "guest_Voronoi_volume_A3": 15.7, "largest_move_of_the_host_A": 0.07, "guest_Bader_charge_e": -1.04, "segregation_energy_eV": -0.16}}, {"form": "in place of Mo, 2.6 Å from the plane (the tightest site)", "such_places_per_nm2": 16.45, "r²SCAN": {"site_without_the_guest": {"neighbours": "14 Mo at a mean 2.91 Å", "Voronoi_volume_A3": 15.6}, "guest_to_neighbours_A": {"Mo": [2.69, 2.69, 2.71, 2.72, 2.72, 2.74, 2.74, 2.74, 3.12, 3.12, 3.13, 3.13, 3.13, 3.23]}, "guest_Voronoi_volume_A3": 15.5, "largest_move_of_the_host_A": 0.05, "guest_Bader_charge_e": -1.04, "segregation_energy_eV": 0.01}}, {"form": "interstitial, on the plane", "such_places_per_nm2": 16.45, "r²SCAN": {"nearest_site_of_the_clean_cell_A": 1.62, "guest_to_neighbours_A": {"Mo": [2.22, 2.24, 2.25, 2.36, 2.36, 2.48]}, "guest_Voronoi_volume_A3": 11.8, "largest_move_of_the_host_A": 0.6, "guest_Bader_charge_e": -1.12, "segregation_energy_eV": 1.44}}], "lowest_form": {"segregation_energy_eV": {"r²SCAN": -0.47, "PBEsol": -0.39, "RPBE": -0.43}, "agreement": "The methods agree on the sign. In r²SCAN, PBEsol and RPBE the boundary binds the guest. They span 0.08 eV, or 17% of the largest."}, "cohesion": {"method": "The cell is parted at the weakest cut that was found for the clean boundary (others may be as weak) by 13 Å of vacuum, with a dipole correction, and relaxed. The change in the work of separation is the guest's energy on the faces less that in its lowest form at the boundary (Rice and Wang's measure), so a positive one strengthens it and a negative one embrittles it. This is ideal brittle parting, with no plasticity, and it matters only as far as the guest gathers there. r²SCAN relaxed 2 of the potential's forms on the faces.", "lab_check": "This sort passed its lab check, of the sign of a guest's effect on cohesion in metals. Most of those measurements are loose, and the size of the change is unchecked.", "with_the_guest_in_its_lowest_form_on_or_just_under_either_face": {"form": "in place of Mo, in the outermost plane of a face", "r²SCAN": {"site_without_the_guest": {"neighbours": "8 Mo at a mean 2.80 Å"}, "guest_to_neighbours_A": {"Mo": [2.51, 2.62, 2.62, 2.65, 2.68, 2.97, 2.97, 3.03]}, "largest_move_of_the_host_A": 0.12, "guest_Bader_charge_e": -1.04, "change_in_work_function_eV": 0.01, "segregation_energy_eV": -2.65}, "change_in_work_of_separation_eV_per_guest": {"r²SCAN": -2.18, "PBEsol": -1.97, "RPBE": -2.0}, "at_this_coverage": {"r²SCAN": {"J_m2": -0.48, "percent_of_the_clean_work": -8.5}}, "agreement": "The methods agree on the sign. In r²SCAN, PBEsol and RPBE it lowers the work of separation of the boundary. They span 0.21 eV, or 10% of the largest."}, "with_the_guest_left_where_that_cut_finds_it": "the same form"}, "structure": {"about": "The lowest form at the boundary, relaxed in r²SCAN, in Å, from the guest outwards. The boundary is normal to z.", "cell": [[8.912, 0.0, 0.0], [4.456, 8.186, 0.0], [0.0, 0.0, 25.87]], "atoms": "P 0.00 0.00 0.00; Mo 0.00 -0.91 -2.41; Mo 2.22 0.89 -1.12; Mo -2.22 0.89 -1.12; Mo -0.01 0.02 2.68; Mo 0.00 2.68 0.13; Mo 0.00 -2.72 0.11; Mo 2.20 -0.92 1.45; Mo -2.22 -0.92 1.45; Mo 0.00 1.82 -2.40; Mo 2.21 -1.83 -1.12; Mo -2.22 -1.84 -1.12; Mo 2.26 1.82 1.47; Mo -2.27 1.82 1.47; Mo -0.01 -2.74 2.84; Mo -0.01 2.77 2.83; Mo 2.23 0.00 -3.69; Mo -2.23 0.00 -3.69; Mo 0.00 -3.64 -2.42; Mo 2.22 3.62 -1.12; Mo -2.23 3.62 -1.12; Mo -4.46 -0.01 0.11; Mo 2.22 -3.65 1.48; Mo -2.23 -3.65 1.48; Mo 2.21 0.91 4.07; Mo -2.22 0.91 4.07; Mo 2.21 -1.81 4.06; Mo -2.22 -1.81 4.06; Mo 0.00 0.90 -4.99; Mo -2.23 2.73 -3.69; Mo 2.23 2.73 -3.70; Mo -2.23 -2.73 -3.69; Mo 2.23 -2.73 -3.69; Mo -4.46 -0.91 -2.41; Mo 4.45 2.75 0.11; Mo -4.46 -2.75 0.13; Mo 4.45 -0.01 2.81; Mo 0.00 -1.82 -4.99; Mo 4.46 1.82 -2.42; Mo 0.00 -0.90 5.33; Mo 0.00 1.82 5.33; Mo 2.22 3.64 4.08; Mo -2.23 3.64 4.08; Mo -4.46 -2.69 2.82; Mo 4.45 2.72 2.82; Mo 0.00 3.63 -4.97; Mo -4.46 -3.62 -2.40; Mo 0.00 -3.63 5.36; Mo 2.23 -0.92 -6.28; Mo -2.23 -0.92 -6.28; Mo 4.45 0.90 -4.98; Mo 2.22 1.81 -6.28; Mo -2.23 1.81 -6.28; Mo -4.46 -1.82 -4.98; Mo 2.22 0.01 6.63; Mo -2.23 0.01 6.63; Mo -4.46 -0.89 5.36; Mo 4.45 1.82 5.35; Mo 2.22 -2.72 6.64; Mo -2.23 -2.72 6.64; Mo 2.22 2.74 6.64; Mo -2.23 2.74 6.64; Mo 0.00 -0.01 -7.56; Mo 2.23 -3.64 -6.27; Mo -2.23 -3.64 -6.27; Mo 4.45 3.63 -4.98; Mo -4.46 -3.62 5.36; Mo 0.00 0.91 7.93; Mo 0.00 2.72 -7.56; Mo 0.00 -2.74 -7.56; Mo 0.00 -1.81 7.93; Mo 0.00 3.64 7.92; Mo -4.46 -0.01 -7.56; Mo 4.45 0.91 7.93; Mo -2.23 0.91 -8.85; Mo 2.23 0.91 -8.85; Mo 4.45 2.72 -7.56; Mo -4.46 -2.74 -7.56; Mo -4.46 -1.81 7.93; Mo 2.23 -1.82 -8.85; Mo -2.23 -1.82 -8.85; Mo 2.22 -0.91 9.22; Mo -2.23 -0.91 9.22; Mo 2.22 1.82 9.22; Mo -2.23 1.82 9.22; Mo 4.45 3.64 7.93; Mo 2.23 3.64 -8.85; Mo -2.23 3.64 -8.85; Mo 0.00 -0.92 -10.10; Mo 2.23 -3.64 9.22; Mo -2.23 -3.64 9.22; Mo 0.00 1.81 -10.10; Mo 0.00 -0.01 10.50; Mo 0.00 -3.64 -10.10; Mo 0.00 2.72 10.50; Mo 0.00 -2.74 10.50; Mo -4.46 -0.92 -10.10; Mo 4.46 1.81 -10.10; Mo -4.46 -0.01 10.50; Mo -4.46 -3.64 -10.10; Mo 2.23 0.01 -11.46; Mo -2.23 0.01 -11.46; Mo 4.45 2.72 10.50; Mo -4.46 -2.74 10.50; Mo 2.23 -2.72 -11.46; Mo -2.23 -2.72 -11.46; Mo 2.23 2.74 -11.46; Mo -2.23 2.74 -11.46; Mo 2.23 0.92 11.79; Mo -2.23 0.92 11.79; Mo 2.23 -1.81 11.79; Mo -2.23 -1.81 11.79; Mo 2.23 3.64 11.79; Mo -2.23 3.64 11.79; Mo 0.00 -0.92 -12.82; Mo 0.00 1.81 -12.82; Mo 0.00 -3.64 -12.82; Mo -4.46 -0.92 -12.82; Mo 4.46 1.81 -12.82; Mo -4.46 -3.64 -12.82"}, "run_times": ["relaxations with the learned potential PET-MAD, which propose the guest's sites, 3 runs (120 to 128 atoms): 111 to 199 s each on 16 vCPUs (AMD EPYC).", "r²SCAN relaxation, 11 runs (120 to 129 atoms): 177 to 675 s each on 8 vCPUs (AMD EPYC).", "r²SCAN single point, with a search for lower electronic states, in the DFT code, 2 runs (120 to 128 atoms): 340 to 486 s each on 16 vCPUs (AMD EPYC).", "r²SCAN single point, with a search for lower electronic states, in the DFT code, 7 runs (120 to 128 atoms): 34 to 198 s each on one H200.", "PBEsol stresses of the perfect crystal, for its lattice, in the DFT code (1 atoms): 5 s on 16 vCPUs (AMD EPYC).", "PBEsol single point, with a search for lower electronic states, in the DFT code, 3 runs (120 to 128 atoms): 19 to 33 s each on one H200.", "PBEsol single point, with a search for lower electronic states, in the DFT code, 2 runs (120 to 128 atoms): 144 to 208 s each on 16 vCPUs (AMD EPYC).", "RPBE stresses of the perfect crystal, for its lattice, in the DFT code (1 atoms): 4 s on 16 vCPUs (AMD EPYC).", "RPBE single point, with a search for lower electronic states, in the DFT code, 4 runs (120 to 128 atoms): 16 to 33 s each on one H200.", "RPBE single point, with a search for lower electronic states, in the DFT code, 2 runs (120 to 128 atoms): 100 to 302 s each on 16 vCPUs (AMD EPYC).", "r²SCAN single point, with a search for lower electronic states, in the DFT code (120 atoms): 44 s on one H100.", "r²SCAN relaxation, in which at least one calculation stopped for want of memory, 4 runs: 344 to 775 s each on 8 vCPUs (AMD EPYC).", "r²SCAN relaxation (120 atoms): 177 s on 16 vCPUs (AMD EPYC).", "r²SCAN relaxation, 3 runs (120 to 121 atoms): 18 to 21 s each on one H200.", "PBEsol single point, with a search for lower electronic states, in the DFT code (120 atoms): 34 s on one H100."]}